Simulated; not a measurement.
{"property": "nucleation of a metal on a surface: a small cluster, flat against heaped", "metal": "Mo", "atoms": 6, "substrate": "bare α-MoO₃(010)", "series": ["Mo clusters on bare α-MoO₃(010), by the number of atoms", "Clusters of 6 atoms on bare α-MoO₃(010), by the metal", "Clusters of 6 Mo atoms, by the substrate"], "slab": "The slab was cut from the bulk crystal, with one double layer of octahedra, of which the lower Mo and two in three of their O are held. Its cell has 72 atoms. The face's indices are those of the setting Pbnm. The slab is one sheet. A metal can give electrons to this oxide's low empty band. Its energies would then depend more on the cell, the k-mesh and any self-trapping, which weren't tested here.", "method": "Plane-wave PAW DFT, with a dipole correction, a 2×2 k-mesh shifted off Γ and 0.03 eV of Gaussian smearing, from which the energies are extrapolated to none. r²SCAN+rVV10 (cutoff 570 eV) chose the structures. PBEsol (510 eV) and rev-vdW-DF2 (510 eV) relaxed those again wherever they give a value, with no wider search. All are on r²SCAN+rVV10's lattice. HSE06+D3(BJ) (510 eV) gives single points on r²SCAN+rVV10's structures. In the DFT code each final energy had a search for lower electronic states with collinear spins, which doesn't try every magnetic order. There is no spin–orbit, zero-point or thermal term, and no vibrations were calculated. The free atom is in each method's lowest state, which needn't be the real atom's.", "search": "The learned potentials PET-MAD-S v1.6.0 and PET-OMat-S v1.0.0 (with D3) and a third one relaxed 654 random, grown and altered starts, some of them as deep as the lone adatom, and any that split or came within 4.3 Å of its periodic image was dropped. r²SCAN+rVV10 at 450 eV on a 1×1 k-mesh shifted off Γ began to relax 27 of their low structures, and went on with 12, of which 5 had the full settings. A potential also chose some of the relaxations' steps, but every structure here ends on DFT's own forces (at most 0.06 eV/Å, or 0.08 in the other relaxed methods). HSE06+D3(BJ)'s values for the flat cluster of 6 are from another structure, which another search had chosen, and which is 0.22 eV lower in that method.", "definitions": "A cluster is heaped if an atom sits on top of others, or stands over 1.2 Å above one and clearly further from the slab, so an upright one counts. Any other is called flat, and can be tilted, puckered or even three-dimensional. Either may be a saddle. One under which a bond of the slab has parted counts apart, as reacted. Reactions, alloying and defects weren't searched for. But for their difference, the energies are of the lower of flat and heaped, and a positive binding is a gain.", "known_errors": "This method missed our own marks against measurements. In r²SCAN+rVV10, dimers' binding on metals had a median error of 47% (0.09 eV; always guessing the measured median gives 34%), too strong in 6 of 14, with the right sign in 10 of 11 changes over 0.1 eV. Lone atoms' binding, nearly all on metals, had a median error of 26% (0.53 eV; always guessing the measured median gives 15%), too strong in 21 of 26, with the right sign in 48 of 62 changes over 0.1 eV. Whether the flat cluster of six is the lower gave the observed wetting in 50 of 59 pairs, and wrongly said 'wets' in 9 and 'does not wet' in 0, while guessing that metals alone are wetted gets 50. No nitride, silica or passivated face was among these. A search of twice the effort from another seed, on 25 random pairs of this sort, ended over 0.1 eV lower for 8 of 129 structures and as much higher for 1 (by at most 1.2 eV, or 11% of that one's binding against free atoms). It found 6 forms that the first hadn't, and missed 3. With a denser mesh (and a metal one layer thicker) or a wider sheet, the binding per atom of 12 clusters of four against free atoms moved by at most 0.09 eV (2%). Heaped less flat moved by at most 0.11 eV (10% of its mean size), but for one case whose new search missed the lowest heap, by 2.0 eV.", "doubts": ["Some of these results are doubtful; see the notes after them."], "note": "Its heaped form reaches 1.3 Å deeper than the flat one, into the surface or a hollow of it, and so isn't a mound on top.", "energies_eV": {"heaped less flat, for the whole cluster (positive if flat is lower)": {"r²SCAN+rVV10": -0.59, "PBEsol": -0.58, "rev-vdW-DF2": -0.36, "HSE06+D3(BJ)": -0.91}, "binding per atom, against lone adatoms": {"r²SCAN+rVV10": 0.03, "PBEsol": 0.24, "rev-vdW-DF2": 0.23, "HSE06+D3(BJ)": 0.02}, "binding of the last atom, against a lone adatom": {"r²SCAN+rVV10": -0.39, "PBEsol": -0.26, "rev-vdW-DF2": -0.37}, "energy per atom over the bulk metal": {"r²SCAN+rVV10": 1.14, "PBEsol": 1.03, "rev-vdW-DF2": 1.1}, "binding per atom, against free atoms": {"r²SCAN+rVV10": 4.85, "PBEsol": 6.09, "rev-vdW-DF2": 5.66, "HSE06+D3(BJ)": 4.68}, "binding against two clusters, of 4 and 2 atoms": {"r²SCAN+rVV10": -1.15, "PBEsol": -1.18, "rev-vdW-DF2": -1.28, "HSE06+D3(BJ)": -1.07}, "binding against two clusters, of 3 and 3 atoms": {"r²SCAN+rVV10": -1.44, "PBEsol": -1.38, "rev-vdW-DF2": -0.93}}, "agreement_on_the_sign": {"heaped less flat, for the whole cluster (positive if flat is lower)": "all 4 methods agree", "binding per atom, against lone adatoms": "too close to tell, as a value is within 0.04 eV of zero"}, "structures_in_r²SCAN+rVV10": {"surface_cell_ang": [[11.04, 0.0], [0.0, 11.71]], "flat": {"shape": "planar", "raised_atoms": 0, "distances_between_neighbours_ang": [2.27, 2.3, 2.56, 2.87, 2.93, 2.98, 3.06], "each_atom's_nearest_in_the_slab_ang": ["O 1.97, O 2.03, O 2.03", "O 2.00, O 2.00, O 2.15, O 2.26", "O 1.98, O 2.03, O 2.09", "O 1.96, O 1.99, O 2.05", "O 1.96, O 1.97, O 2.13", "O 1.86, O 1.99"], "heights_over_the_clean_slab's_highest_atom_but_H_ang": [0.02, -0.39, 0.05, -0.01, 0.13, 0.31], "largest_move_of_a_slab_atom_but_H_ang": 0.6, "bader_charge_e": 7.13, "atoms'_Hirshfeld_moments_muB": [0.0, 0.0, 0.0, 0.0, 0.0, 0.1], "moment_of_the_cell_muB": 0.0, "highest_filled_and_lowest_empty_level_on_the_mesh_from_the_vacuum_eV": [-4.41, -4.26], "binding_within_the_cluster_lifted_off_and_frozen_eV": 8.62, "binding_of_that_frozen_cluster_to_the_slab_eV": 19.89, "distance_to_its_periodic_image_ang": 6.2, "atoms_from_its_middle_ang": ["Mo 0.05 2.58 0.00", "Mo 1.36 -0.15 -0.41", "Mo -1.33 -1.22 0.03", "Mo 2.35 2.63 -0.02", "Mo -3.60 -1.23 0.12", "Mo 1.16 -2.61 0.29"], "nearest_slab_atoms_ang": ["O 2.94 -3.15 0.30", "O 2.87 0.82 0.48", "O -4.23 -3.08 0.26", "O -4.11 -0.93 -1.76", "O -0.38 2.89 -1.90", "O -1.03 -1.01 -1.91", "O -0.75 -3.13 0.39", "O 2.89 2.93 -1.92", "O 1.21 0.43 -2.32", "O -0.42 4.55 0.02", "O -0.57 0.69 0.42", "O 2.87 4.62 0.01", "O -4.09 0.84 0.21", "O 3.03 -1.00 -1.47", "Mo 3.11 0.96 -1.78", "Mo -0.60 0.93 -1.84", "Mo -4.27 -2.99 -1.61", "Mo -0.61 -3.02 -1.72", "Mo 2.96 -2.96 -1.63", "O 1.20 -2.92 -2.41", "Mo -4.24 1.12 -1.54", "Mo 3.04 5.01 -1.75", "Mo -0.60 4.97 -1.74", "O -2.52 -3.13 -2.26"]}, "heaped": {"shape": "three-dimensional", "raised_atoms": 2, "distances_between_neighbours_ang": [2.39, 2.39, 2.45, 2.65, 2.68, 2.75, 2.77, 2.78, 2.96], "each_atom's_nearest_in_the_slab_ang": ["O 1.97, O 2.03, O 2.17", "O 1.98, O 2.09, O 2.09, O 2.14", "O 1.96, O 2.03", "O 1.97, O 1.99, O 2.06", "O 1.94, O 2.00, O 2.04", "O 2.01, O 2.06"], "heights_over_the_clean_slab's_highest_atom_but_H_ang": [0.06, -1.73, 0.39, 0.03, 0.05, 0.32], "largest_move_of_a_slab_atom_but_H_ang": 0.73, "bader_charge_e": 6.59, "atoms'_Hirshfeld_moments_muB": [-0.1, 0.0, 0.1, 0.0, 0.0, 0.0], "moment_of_the_cell_muB": 0.0, "highest_filled_and_lowest_empty_level_on_the_mesh_from_the_vacuum_eV": [-4.66, -4.43], "binding_within_the_cluster_lifted_off_and_frozen_eV": 10.25, "binding_of_that_frozen_cluster_to_the_slab_eV": 18.85, "distance_to_its_periodic_image_ang": 6.5, "atoms_from_its_middle_ang": ["Mo 1.85 -1.42 0.21", "Mo -0.48 -1.11 -1.58", "Mo -0.17 -2.67 0.54", "Mo 0.80 2.58 0.17", "Mo -1.65 2.52 0.19", "Mo -0.35 0.10 0.47"], "nearest_slab_atoms_ang": ["O -2.19 2.82 -1.65", "O -2.05 -3.15 0.35", "O 1.74 -3.36 0.55", "O 1.23 2.87 -1.73", "O -2.46 -1.19 -1.62", "O 1.15 4.54 0.22", "O -2.26 0.68 0.66", "O 1.60 -1.12 -1.78", "O -2.13 4.50 0.23", "O 1.61 0.72 0.53", "O -0.54 -3.11 -2.19", "O -0.48 0.91 -2.30", "Mo -2.27 0.81 -1.51", "Mo 1.36 0.92 -1.63", "Mo 1.39 -3.22 -1.51", "O -0.50 -1.15 -4.20", "Mo -2.42 -3.18 -1.47", "Mo 1.32 4.84 -1.57", "Mo -2.33 4.84 -1.55", "O 3.26 -3.15 -2.00", "Mo -0.50 0.59 -4.42", "O 4.87 -2.90 0.29"]}}, "states_in_HSE06+D3(BJ)": {"flat": {"moment_of_the_cell_muB": 2.0, "highest_filled_and_lowest_empty_level_on_the_mesh_from_the_vacuum_eV": [-4.45, -3.95]}, "heaped": {"moment_of_the_cell_muB": 0.0, "highest_filled_and_lowest_empty_level_on_the_mesh_from_the_vacuum_eV": [-4.73, -4.24]}, "clean slab": {"band_edges_from_the_vacuum_on_a_2x2_mesh_through_Gamma_eV": [-9.62, -6.35]}, "D3's_part_of_heaped_less_flat_which_can_jump_with_coordination_eV": -0.04}, "lone_adatom": {"binding_against_the_free_atom_eV": {"r²SCAN+rVV10": 4.82, "PBEsol": 5.84, "rev-vdW-DF2": 5.43, "HSE06+D3(BJ)": 4.66}, "in_r²SCAN+rVV10": {"each_atom's_nearest_in_the_slab_ang": ["O 1.80, O 1.90, O 1.96"], "heights_over_the_clean_slab's_highest_atom_but_H_ang": [-0.17], "largest_move_of_a_slab_atom_but_H_ang": 1.22, "bader_charge_e": 2.05, "atoms'_Hirshfeld_moments_muB": [0.9], "moment_of_the_cell_muB": 2.0, "highest_filled_and_lowest_empty_level_on_the_mesh_from_the_vacuum_eV": [-6.28, -5.97]}}, "free_atom's_unpaired_electrons": {"r²SCAN+rVV10": 6.0, "PBEsol": 6.0, "rev-vdW-DF2": 6.0, "HSE06+D3(BJ)": 6.0}, "bulk_metal_cohesive_energy_eV": {"r²SCAN+rVV10": 5.99, "PBEsol": 7.12, "rev-vdW-DF2": 6.76}, "clean_slab_in_r²SCAN+rVV10": {"band_edges_from_the_vacuum_on_a_2x2_mesh_through_Gamma_eV": [-8.91, -6.58]}, "other_runs": "Those of the lone adatom, the clean slab and the other references are in this pair's record of two atoms, and each smaller cluster's in its own.", "notes_on_the_results": {"doubts": ["An atom of the heaped cluster of 5 lies 1.9 Å below the slab's highest atom but H, and so in the surface or a hollow of it.", "An atom of the heaped cluster lies 1.7 Å below the slab's highest atom but H, and so in the surface or a hollow of it.", "The lowest cluster of 2 lies at another depth than this size's, by over 1.5 Å. So a binding that counts from such a one includes a change of place, and can be large and of either sign.", "With 4, 5 and 6 Mo a learned potential gave a lower structure that came too near its periodic image, such as an endless chain, so a larger cell may hold a lower and longer shape.", "The program questioned the state or energy of the lone adatom in HSE06+D3(BJ) (dispersion_reference_change), the flat cluster in HSE06+D3(BJ) (dispersion_reference_change, gap_may_close, unconfirmed_state), the heaped cluster in HSE06+D3(BJ) (dispersion_reference_change, gap_may_close) and the clean slab in HSE06+D3(BJ) (dispersion_reference_change)."]}, "run_times": ["relaxations with a learned potential, and not DFT, 5 runs (78 atoms): 2 to 16 s each on one shared H100.", "search for a cluster's structures on the learned potential PET-MAD-S v1.6.0 (78 atoms): 1,660 s on 8 vCPUs (AMD EPYC).", "search for a cluster's structures on the learned potential PET-OMat-S v1.0.0 (78 atoms): 1,161 s on 8 vCPUs (Intel Xeon).", "r²SCAN+rVV10 points of a first look at a cluster, in the DFT code, 13 runs (78 atoms): 250 to 1,107 s each on 8 vCPUs (AMD EPYC, AMD EPYC 9755, Intel Xeon).", "r²SCAN+rVV10 points of a first look at a cluster (first steps chosen on PET-MAD-S v1.6.0, corrected to them), in the DFT code, 11 runs (78 atoms): 304 to 1,433 s each on 8 vCPUs (AMD EPYC, AMD EPYC 9755, Intel Xeon).", "r²SCAN+rVV10 points of a first look at a cluster (first steps chosen on PET-OMat-S v1.0.0, corrected to them), in the DFT code, 3 runs (78 atoms): 242 to 915 s each on 8 vCPUs (AMD EPYC, AMD EPYC 9755, Intel Xeon).", "r²SCAN+rVV10 points that relax a cluster, in the DFT code, 5 runs (78 atoms): 661 to 1,750 s each on 8 vCPUs (AMD EPYC 9755, Intel Xeon).", "r²SCAN+rVV10 points that relax a cluster (first steps chosen on PET-MAD-S v1.6.0, corrected to them), in the DFT code, 7 runs (78 atoms): 532 to 1,498 s each on 8 vCPUs (AMD EPYC 9755, Intel Xeon).", "r²SCAN+rVV10 points that relax a cluster, with the search for lower states, in the DFT code, 3 runs (78 atoms): 1,104 to 1,766 s each on 16 vCPUs (AMD EPYC, Intel Xeon 6975P-C).", "search for a cluster's structures at the lone adatom's depth, on the learned potential PET-MAD-S v1.6.0 (78 atoms): 135 s on 16 vCPUs (Intel Xeon).", "search for a cluster's structures at the lone adatom's depth, on the learned potential PET-OMat-S v1.0.0 (78 atoms): 142 s on 16 vCPUs (Intel Xeon).", "r²SCAN+rVV10 points that relax a cluster, with the search for lower states (first steps chosen on PET-MAD-S v1.6.0, corrected to them), in the DFT code, 2 runs (78 atoms): 1,367 to 3,628 s each on 16 vCPUs (Intel Xeon).", "PBEsol points that relax a cluster, with the search for lower states (first steps chosen on PET-MAD-S v1.6.0, corrected to them), in the DFT code (78 atoms): 468 s on 16 vCPUs (AMD EPYC).", "rev-vdW-DF2 points that relax a cluster, with the search for lower states (first steps chosen on PET-MAD-S v1.6.0, corrected to them), in the DFT code (78 atoms): 525 s on 16 vCPUs (AMD EPYC).", "HSE06+D3(BJ) single point of a cluster on its slab, with the search for lower states, in the DFT code (78 atoms): 196 s on one H100.", "r²SCAN+rVV10 single points of a cluster lifted off its slab, with the search for lower states, in the DFT code, 2 runs (6 atoms): 755 to 1,294 s each on 8 vCPUs (AMD EPYC 9755, Intel Xeon).", "PBEsol points that relax a cluster, with the search for lower states, in the DFT code (78 atoms): 852 s on 16 vCPUs (Intel Xeon).", "rev-vdW-DF2 points that relax a cluster, with the search for lower states, in the DFT code (78 atoms): 350 s on 16 vCPUs (AMD EPYC).", "HSE06+D3(BJ) single point of a cluster on its slab, with the search for lower states, in the DFT code (78 atoms): 3,233 s on 32 vCPUs (AMD EPYC)."]}